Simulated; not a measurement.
{"series": "The ideal strength of diamond-cubic Ge in tension along [1 1 1], with a guest on 1 of 32 Ge sites", "what_changes": "the guest", "about": "These values are gathered from the members' own records, and the series may have further members that aren't given here. A pair of members is compared in the methods that have both. The methods disagree on it if two put it in opposite orders, each by more than any stated margin, and it's otherwise too close to tell if one is within that margin. Signs are counted likewise. A percentage is null where the mean size is within the margin. Agreement between methods doesn't show that they're right.", "quantities": [{"quantity": "the peak stress, in GPa", "methods_and_checks": ["The ideal strength is the first peak of the true stress against the engineering strain, along a path that keeps the cell's periodicity and the symmetry that the load leaves. It is an upper bound for a crystal with no defects, and real ones usually fail far below it. But where a guest's first peak comes at under 65% of the strain of the pure host's, its path is followed on, and a clearly higher peak is given in its place, unless the cell keeps a strain of over 5% along the load, or a change in energy of over 0.2 eV, once it's unloaded from there. Each functional followed its own path in VASP 6.6.1 (a patched build), but any value of HSE06's is an estimate from a single point. Earlier instabilities were tested only in the pure host. Values of this sort haven't been checked against measurements."], "members": [{"member": "Si", "note": "HSE06's estimate is rough, since on its coarser k-mesh the same estimate of r²SCAN's own stress is 18% off.", "r2SCAN": 14.7, "PBEsol": 13.9, "RPBE": 11.1, "HSE06": 15.1}, {"member": "Sn", "note": "HSE06's estimate is rough, since on its coarser k-mesh the same estimate of r²SCAN's own stress is 20% off.", "r2SCAN": 14.1, "PBEsol": 13.2, "RPBE": 10.6, "HSE06": 14.8}], "agreement": {"margin": 0.2, "all methods": {"on_each_member's_sign": {"agree": 2, "disagree": 0}, "on_each_pair's_order": {"agree": 1, "disagree": 0}}, "PBEsol against r2SCAN": {"on_each_member's_sign": {"agree": 2, "disagree": 0}, "on_each_pair's_order": {"agree": 1, "disagree": 0}, "mean_difference": -0.85, "mean_absolute_difference_as_percent_of_the_mean_size": 5.9, "mean_absolute_difference_in_changes_between_members_as_percent_of_their_mean_size": 16.7}, "RPBE against r2SCAN": {"on_each_member's_sign": {"agree": 2, "disagree": 0}, "on_each_pair's_order": {"agree": 1, "disagree": 0}, "mean_difference": -3.55, "mean_absolute_difference_as_percent_of_the_mean_size": 24.7, "mean_absolute_difference_in_changes_between_members_as_percent_of_their_mean_size": 16.7}, "HSE06 against r2SCAN": {"on_each_member's_sign": {"agree": 2, "disagree": 0}, "on_each_pair's_order": {"agree": 1, "disagree": 0}, "mean_difference": 0.55, "mean_absolute_difference_as_percent_of_the_mean_size": 3.8, "mean_absolute_difference_in_changes_between_members_as_percent_of_their_mean_size": 50.0}}}, {"quantity": "the peak stress's change from the pure host's, in per cent", "methods_and_checks": ["The ideal strength is the first peak of the true stress against the engineering strain, along a path that keeps the cell's periodicity and the symmetry that the load leaves. It is an upper bound for a crystal with no defects, and real ones usually fail far below it. But where a guest's first peak comes at under 65% of the strain of the pure host's, its path is followed on, and a clearly higher peak is given in its place, unless the cell keeps a strain of over 5% along the load, or a change in energy of over 0.2 eV, once it's unloaded from there. Each functional followed its own path in VASP 6.6.1 (a patched build), but any value of HSE06's is an estimate from a single point. Earlier instabilities were tested only in the pure host. Values of this sort haven't been checked against measurements."], "members": [{"member": "Si", "note": "HSE06's estimate is rough, since on its coarser k-mesh the same estimate of r²SCAN's own stress is 18% off.", "r2SCAN": 1.2, "PBEsol": 2.0, "RPBE": 2.3}, {"member": "Sn", "note": "HSE06's estimate is rough, since on its coarser k-mesh the same estimate of r²SCAN's own stress is 20% off.", "r2SCAN": -3.1, "PBEsol": -3.0, "RPBE": -2.2}], "agreement": {"margin": 2.0, "all methods": {"on_each_member's_sign": {"agree": 1, "disagree": 0, "too_close_to_tell": 1}, "on_each_pair's_order": {"agree": 1, "disagree": 0}}, "PBEsol against r2SCAN": {"on_each_member's_sign": {"agree": 1, "disagree": 0, "too_close_to_tell": 1}, "on_each_pair's_order": {"agree": 1, "disagree": 0}, "mean_difference": 0.45, "mean_absolute_difference_as_percent_of_the_mean_size": 20.9, "mean_absolute_difference_in_changes_between_members_as_percent_of_their_mean_size": 16.3}, "RPBE against r2SCAN": {"on_each_member's_sign": {"agree": 1, "disagree": 0, "too_close_to_tell": 1}, "on_each_pair's_order": {"agree": 1, "disagree": 0}, "mean_difference": 1.0, "mean_absolute_difference_as_percent_of_the_mean_size": 46.5, "mean_absolute_difference_in_changes_between_members_as_percent_of_their_mean_size": 4.7}}}]}